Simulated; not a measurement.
{"title": "Mg (adatom) + Ga (top layer) → Mg (top layer) + Ga (adatom), on GaSb(110)", "sort": "incorporation of an adatom", "process": "epitaxy on GaSb from the vapour, or its doping, pretreatment or contamination", "equation": "Mg (adatom) + Ga (top layer) → Mg (top layer) + Ga (adatom)", "surface": "GaSb(110): unreconstructed, and the face of cleavage rather than the usual one of growth. It is clean.", "series": [{"series": "incorporation of an adatom, as the dopant changes (its sublattice: cation sites; crystal: GaSb; face: (110); cover: none)", "what_changes": "the dopant", "here": "Mg"}, {"series": "incorporation of an adatom, as the crystal changes (dopant: Mg; its sublattice: cation sites; face: (110); cover: none)", "what_changes": "the crystal", "here": "GaSb"}], "method": {"slab": "The slab has 5 atomic layers, and was built at the bulk's r²SCAN+rVV10 lattice constants. Its lowest layer is held, as is the underside's ending of H. The top's reconstruction and cover were chosen, and weren't tested against others. For this record DFT relaxed all but the 24 held atoms of the slab's 73 (Ga₃₀MgSb₃₀H₁₂), in a periodic cell of 12.95 by 12.21 Å at 90° (1.58 nm²) that is 25 Å high.", "dft": "Plane-wave PAW DFT in our DFT code, with a cutoff of 510 eV (around which the plane waves fade out), a 2×2 mesh of k-points shifted from Γ by 0.5 and 0.5 of a step, Gaussian smearing of 0.02 eV and a dipole correction. Structures were converged on r²SCAN+rVV10's own forces, to 0.03 eV/Å unless a doubt says otherwise, by our optimiser, in which a learned potential only chooses the next point. Each energy is then a single point with a search for lower electronic states, magnetic ones included. The values in HSE06-D3(BJ), rev-vdW-DF2, RPBE and ωB97M-V are such single points on r²SCAN+rVV10's structures, and not those methods' own minima or saddles. RPBE has no dispersion term, so can put a state that dispersion binds, as it does a large adsorbed molecule, far too high.", "search": "Where a state's sites or forms were searched, that was done with the potential PET-MAD (PET-MAD-S 1.6, learned from r²SCAN without spin), with D3(BJ) added. DFT relaxed the lowest few, and its lowest is given, passing over any that were seen to have split or swapped atoms. A lower form may exist."}, "known_errors": ["This sort of energy hasn't been checked against measurements.", "On our structures, mostly of non-metals, VASP's single points repeated 133 of r²SCAN+rVV10's barriers to 0.008 eV on average (1% of their mean size), and 159 reaction energies to 0.012 eV (1%). A finer k-mesh moved such values by under 0.01 eV on average (under 1%), and by 0.17 eV at most.", "Energies are electronic ones, extrapolated to no smearing, with no zero-point, thermal or entropy terms and no spin–orbit coupling. They hold for this slab and coverage, and the slab's size wasn't varied for this case."], "doubts": ["Some of these results are doubtful; see the notes after them."], "values": [{"quantity": "incorporation energy", "definition": "The change in energy as an adatom of Mg and one Ga atom of the top layer swap roles, which is negative where that is favoured. Each adatom is in the lowest place that was found near the site, other than those in which it enters the lattice, which can be lower. No path between the two was calculated.", "eV": {"r²SCAN+rVV10": -0.29, "HSE06-D3(BJ)": -0.31, "rev-vdW-DF2": -0.28, "RPBE": -0.26}, "agreement": "The slab's 3 methods with dispersion agree on the sign, and span 0.03 eV, or 10% of r²SCAN+rVV10's value. RPBE, without dispersion, has the same sign as r²SCAN+rVV10."}], "states": {"about": "All of these are r²SCAN+rVV10's, unless a key names another method. An atom's number is its place in the cell, and a bonded neighbour is any atom within about 1.3 times the sum of the covalent radii, which at a saddle can be a mere contact. A slab's gap and edges are those of the whole thin slab at its k-points, surface states and underside included, so they aren't the material's own. Those points omit Γ, so they can overstate even the slab's gap, and serve only to compare states. The dipole is the whole cell's, and is positive where its positive end is on top.", "each": [{"state": "Mg as an adatom", "formula": "Ga₃₀MgSb₃₀H₁₂", "forms_relaxed_by_dft": 2, "bonded_neighbours_Å": {"Mg73": "Ga8 2.61, Sb10 2.98, Sb11 2.98, Sb20 3.35", "Ga8": "Mg73 2.61, Sb4 2.69, Sb5 2.69, Sb20 2.72"}, "bader_charges_e": {"Mg73": 1.33, "Ga8": -0.27}, "gap_eV": {"r²SCAN+rVV10": 1.21, "HSE06-D3(BJ)": 1.5}, "band_edges_from_the_vacuum_eV": {"r²SCAN+rVV10": {"highest_filled": -4.71, "lowest_empty": -3.5}, "HSE06-D3(BJ)": {"highest_filled": -4.83, "lowest_empty": -3.32}}, "dipole_e_Å": 0.24, "positions_Å": "Sb4 2.22 4.34 16.35; Sb5 6.42 4.34 16.35; Ga8 4.32 6.02 16.21; Sb10 2.23 10.44 16.16; Sb11 6.41 10.44 16.16; Sb20 4.32 7.39 13.86; Mg73 4.31 8.50 17.02"}, {"state": "Mg in the top layer, and the Ga atom that it displaced as an adatom nearby", "formula": "Ga₃₀MgSb₃₀H₁₂", "forms_relaxed_by_dft": 8, "bonded_neighbours_Å": {"Ga73": "Ga3 2.59, Sb5 2.81, Sb6 2.97, Sb15 3.19", "Mg8": "Sb4 2.74, Sb20 2.77, Sb5 2.85"}, "bader_charges_e": {"Ga73": 0.31, "Mg8": 1.49}, "gap_eV": {"r²SCAN+rVV10": 1.17, "HSE06-D3(BJ)": 1.47}, "band_edges_from_the_vacuum_eV": {"r²SCAN+rVV10": {"highest_filled": -4.87, "lowest_empty": -3.7}, "HSE06-D3(BJ)": {"highest_filled": -5.0, "lowest_empty": -3.52}}, "dipole_e_Å": 0.19, "positions_Å": "Ga3 8.68 -0.22 15.80; Sb4 2.01 3.94 16.47; Sb5 6.71 4.14 16.24; Sb6 10.69 4.27 16.15; Mg8 4.21 5.44 15.80; Sb15 8.64 1.39 13.68; Sb20 4.36 7.53 13.98; Ga73 8.67 2.19 16.76"}]}, "notes_on_the_results": {"doubts": ["As DFT relaxed the state “Mg as an adatom”, Sb10–Mg73 formed, and Sb5–Mg73, Sb21–Mg73 and Ga23–Mg73 parted."]}, "run_times": ["relaxations with the learned potential PET-MAD and D3(BJ), 2 runs (73 atoms): 93 to 97 s each on 8 vCPUs (AMD EPYC).", "r²SCAN+rVV10 relaxation in our DFT code, with the learned potential PET-MAD choosing the steps, 10 runs (73 atoms): 77 to 610 s each on 16 vCPUs (AMD EPYC, Intel Xeon).", "r²SCAN+rVV10 single point in our DFT code, with a search for lower electronic states, 10 runs (73 atoms): 117 to 303 s each on 16 vCPUs (AMD EPYC, Intel Xeon).", "rev-vdW-DF2 single point in our DFT code, with a search for lower electronic states, 2 runs (73 atoms): 93 to 321 s each on 16 vCPUs (AMD EPYC, Intel Xeon).", "RPBE single point in our DFT code, with a search for lower electronic states, 2 runs (73 atoms): 137 to 145 s each on 16 vCPUs (Intel Xeon).", "HSE06-D3(BJ) single point in our DFT code, with a search for lower electronic states, 2 runs (73 atoms): 25 to 26 s each on one H100.", "ωB97M-V single point in our DFT code, with a search for lower electronic states (73 atoms): 73 s on one H100."]}